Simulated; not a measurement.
{"film": "amorphous In–Ga–Sn–Zn oxide (In:Ga:Sn:Zn = 2:1:1:2)", "defect": "one H in an oxygen vacancy", "series": "Single H atoms in oxygen vacancies in amorphous In–Ga–Sn–Zn oxide (In:Ga:Sn:Zn = 2:1:1:2), from site to site", "method": "Plane-wave PAW DFT in our DFT code, at the one k-point (¼, ¼, ¼) and at the film's own fixed lattice. r²SCAN found the structures, with the middle of a smooth cutoff at 330 eV in the searches and then at 540 eV. HSE06, DD-PBE0 and HISS are single points at those structures, at 510 eV. DD-PBE0 has 1/ε∞ = 0.259 of exact exchange, by the film's calculated ε∞, and HISS is a double range-separated hybrid. An even number of electrons was relaxed without spin, and then tested for a lower magnetic state in r²SCAN, but in the hybrids only at saddles with a narrow gap. \"HSE06, relaxed\" is no single point, but has each structure converged again in HSE06. At each charge DFT relaxed starting structures about the site, and for a full shell that stayed there a learned potential proposed more. The lowest form at the site was taken, which needn't be the lowest in the cell. Where hops were searched, it then settled, step by step, into any lower minimum that it reaches with its electrons kept, either over less than 0.2 eV or, if that minimum is no hop away, by a way no higher than its lowest hop. Values are for the settled form unless they say otherwise. Only forms with the H on metal were searched, and a hydroxyl beside trapped electrons may lie lower, as one did by 1.1 eV in r²SCAN in a cell of amorphous SnO₂. Further electrons count as the defect's if a metal within 4.2 Å of the H has a good share of them, so their trap may be a new bond beside it. Some starts at −1 moved metals, an O or the H by 1 to 3 Å to make room for one, and how fast such a form arises is unknown. The learned potential followed up only the first round of those starts, and only where that gave a new or lower form. A hop moves an O or H by over 1.5 Å to another site, or changes what an H is bonded to. It keeps any trapped electrons at every minimum and saddle on its way, and in r²SCAN has a barrier back of at least 0.15 eV. Its barrier is r²SCAN's highest saddle over the start, with no zero-point energy or correction for images. Where it has several, those within 0.1 eV of that one were tested too, and some lower ones, as where its prefactor is large. Its rate adds the waiting time over any of them that lengthens the wait by a quarter or more in some method. An untested one may still be the slowest. A rate is along that one way, and counts no time in any minimum but the start. A hop's end may fall further. A single hop may be undone, so these aren't the activation energies of diffusion. Climbing-image nudged elastic bands (NEBs) ran towards the likeliest neighbouring minima. A saddle was sought at each hump, and any that converged was relaxed down both sides, until saddles, or NEBs with no hump, joined the two ends, or a few rounds had run. The lowest hops found are given, with each sort of end in turn. Rates are from harmonic transition-state theory with quantum modes and no thermal expansion, times Skodje and Truhlar's tunnelling factor for a parabolic barrier. A prefactor is one saddle's rate divided by exp(−barrier/kT), so it includes the zero-point energy, which the barrier leaves out. Every method's rate has r²SCAN's prefactor, in which any other mode within 15 cm⁻¹ of zero counts as 15. The modes are the whole cell's, at the lower cutoff. Structures and charges are r²SCAN's. A metal counts as bonded to O and to H within 2.65 and 2.45 Å for In, 2.35 and 2.2 Å for Ga, 2.6 and 2.35 Å for Sn and 2.5 and 2.25 Å for Zn. A bond to O is broken or made if it passes that by 0.15 Å on both sides. Coordinates are in Å from the O, the vacant site, the H or the middle of two H.", "film's_making": "The film is modelled by 6 cubic and periodic cells of 145 atoms, with no surface and no hydrogen of their own. They're fully oxidised (In at +3, Ga at +3, Sn at +4, Zn at +2), so no cation dopes them, and they have no carriers. A learned potential cooled each from a melt, at 30 K/ps from 1,900 to 700 K, at no pressure. Its cations began mixed at random, and cells so small can't show whether they would separate. 1 more of this film's cells was dropped for beginning to crystallise. r²SCAN relaxed the cells to zero pressure, though a cube keeps a shear stress, mostly of 1 to 2 GPa, and aged them: it put a vacancy (neutral, and +2) or a proton at each O, or a hydride beside each metal atom, relaxed, undid that and relaxed again, and kept forms that were over 0.04 eV lower with no O–O or metal–metal bond. A wider search can still find lower ones. A sputtered or ALD film isn't made so, and its structure may differ.", "known_errors": "A random sample of defects was repeated, across some tens of amorphous oxides of In or Sn with various other cations. At the same structures, 55 r²SCAN barriers differed in VASP by 0.04 eV (root mean square; 5% of their mean). Against the RPA at the same structures, 227 barriers differed by 14% of their mean in r²SCAN, 8% in HSE06, 7% in DD-PBE0 and 18% in HISS (root mean squares). On average r²SCAN's were 7% lower, and HISS's 7% higher. The following tests are of the same methods in amorphous In–Ga–Zn oxides, and not in this film. At 34 sites r²SCAN's search was repeated with twice the effort and another seed. Of their 50 lowest barriers, 37 stayed within 0.05 eV. The rest moved by a median of 24%, and three several-fold, mostly as the defect began in another form. At the full cutoff and with opposite finite differences, 12 hops' r²SCAN prefactors moved by 0.08 of a decade (root mean square; 20%), but the harmonic approximation itself wasn't tested. Converged again in cells eight times as large, in r²SCAN at the lower cutoff, 61 barriers moved by 0.10 eV (root mean square; 12% of their mean), and most where the defect rearranges the film widely. Nine more had saddles whose filled level lay over r²SCAN's conduction edge or within 0.3 eV of it, and at least four of those ionised. Even with their electrons kept at the defect, the nine fell by 25% on average (17% in HSE06 at those structures), and two by over 75%.", "lab_check": "Nothing that this method gives for defects in this film has been checked against measurements. Against six measured amorphous oxides with Sn or Mg, HSE06's gaps were on average 31% too narrow, and HISS's and DD-PBE0's 12 and 15% off (root mean squares). What follows is of the same method in oxides of In, Ga and Zn alone. We found no measured barrier or rate that is known to be this defect's, so these values are unchecked. Models of films' anneals and transistors' drift that were built on like calculations have missed their tests against measurements.", "cell": {"atoms": "In20 Ga10 Sn10 Zn20 O85", "side_Å": 12.19, "film's_density_g/cm³": 6.36}, "site": "cell 3, site 72 (Sn2Zn), an O that was chosen at random, apart from its cell's others", "charges": [{"charge": "+1", "start": {"vacant_O_site_in_the_perfect_film": {"its_metals_(and_how_many_O_each_has)": "Zn at 1.97 Å (4 O), Sn at 2.05 Å (6 O), Sn at 2.10 Å (6 O)", "Bader_charge_e": -1.31, "electron's_potential_energy_over_the_mean_at_O_eV": -0.08}, "hydrogen_is": "H on metal", "hydrogen": [{"nearest_O_Å": 2.497, "its_metals": "Zn at 1.77 Å (4 O), Sn at 1.82 Å (5 O)", "Bader_charge_e": -0.45}]}, "search": "36 relaxations at neighbouring places, 25 NEBs and 33 saddles", "ionising": "It can give electrons to the conduction band, as it becomes a hydroxyl. In r²SCAN the lowest such way found has its top 1.55 eV over the start. That is only an upper bound, and has no rate, since the band lies well over its true edge at this k-point.", "hops": [{"hop": "from H on metal to a hydroxyl", "saddles_on_the_way": 1, "H_moves_Å": [2.44], "film's_change": {"furthest_move": "Ga by 0.71 Å", "move_over_0.5_Å": "1 Ga and 3 Zn", "bonds_broken": "1 Ga–O and 1 Zn–O", "bonds_made": "1 Ga–O and 1 Zn–O"}, "saddle": {"its_unstable_mode_moves_most": "H", "hydrogen": [{"nearest_O_Å": 1.43, "next_O_Å": 2.47, "between_those_O_Å": 2.62, "nearest_O's_metals": "Sn at 1.99 Å (5 O), Zn at 2.11 Å (5 O), Zn at 2.11 Å (5 O)", "its_metals": "Zn at 1.88 Å (3 O), Sn at 2.09 Å (5 O)", "Bader_charge_e": -0.05}], "atoms_within_3.5_Å_of_the_moving_H_xyz": "H 0.00 0.00 0.00; O 1.26 0.08 0.67; Zn -1.37 1.27 0.21; Sn -1.11 -1.51 -0.91; O 0.92 -2.24 -0.50; Zn 0.82 -1.80 1.52; Zn 2.14 -0.80 -1.03; O -0.53 1.60 2.01; O -1.29 -1.99 1.19; Sn 1.38 2.02 1.12; O -1.47 1.75 -1.84; O 1.91 0.79 -2.15; O 0.35 2.99 -0.34; Sn 0.40 2.00 -2.44; O -0.99 -1.15 -2.95", "imaginary_wavenumber_cm⁻¹": 1245}, "end": {"hydrogen_is": "a hydroxyl", "hydrogen": [{"nearest_O_Å": 0.975, "next_O_Å": 1.98, "between_those_O_Å": 2.6, "nearest_O's_metals": "Sn at 2.01 Å (5 O), Zn at 2.18 Å (4 O)", "Bader_charge_e": 0.59}], "trapped_electrons": {"of_the_highest_filled_level": "Sn with 5 O has 19% (and gains 0.76 e), Zn with 3 O has 15% (and gains 0.30 e)", "closest_of_those_metals": "Sn–Zn at 2.74 Å, against 3.52 in the perfect film"}}, "end_over_the_start_eV": {"r²SCAN": 0.31, "HSE06": 0.27, "DD-PBE0": 0.28, "HISS": 0.44, "HSE06, relaxed": 0.27}, "barrier_eV": {"r²SCAN": 1.11, "HSE06": 1.18, "DD-PBE0": 1.21, "HISS": 1.47, "HSE06, relaxed": 1.19}, "barrier's_range_across_methods": {"eV": 0.37, "percent_of_their_mean": 30}, "zero-point_change_eV": -0.09, "rates": {"100 °C": {"prefactor_THz": 240.0, "log10_of_the_rate_per_second": {"r²SCAN": -0.6, "HSE06": -1.6, "DD-PBE0": -1.9, "HISS": -5.5, "HSE06, relaxed": -1.7}, "range_in_decades": 5.0, "H's_rate_over_D's": 3.7}, "250 °C": {"prefactor_THz": 70.0, "log10_of_the_rate_per_second": {"r²SCAN": 3.2, "HSE06": 2.5, "DD-PBE0": 2.2, "HISS": -0.3, "HSE06, relaxed": 2.4}, "range_in_decades": 3.5, "H's_rate_over_D's": 2.2}, "400 °C": {"prefactor_THz": 45.0, "log10_of_the_rate_per_second": {"r²SCAN": 5.4, "HSE06": 4.8, "DD-PBE0": 4.6, "HISS": 2.6, "HSE06, relaxed": 4.7}, "range_in_decades": 2.7, "H's_rate_over_D's": 1.8}}}, {"hop": "from H on metal to a hydroxyl", "saddles_on_the_way": 1, "H_moves_Å": [1.95], "film's_change": {"furthest_move": "O by 0.70 Å", "move_over_0.5_Å": "1 O and 1 Zn", "bonds_broken": "1 In–O, 1 Sn–O and 1 Zn–O", "bonds_made": "1 In–O"}, "saddle": {"its_unstable_mode_moves_most": "H", "hydrogen": [{"nearest_O_Å": 1.338, "next_O_Å": 2.54, "between_those_O_Å": 3.06, "nearest_O's_metals": "Sn at 2.03 Å (5 O), Zn at 2.06 Å (5 O), In at 2.24 Å (6 O), Zn at 2.49 Å (4 O)", "its_metals": "Zn at 1.89 Å (4 O), Sn at 2.03 Å (5 O)", "Bader_charge_e": 0.0}], "atoms_within_3.5_Å_of_the_moving_H_xyz": "H 0.00 0.00 0.00; O -0.20 1.07 -0.78; Zn 0.01 0.83 1.70; Sn 0.12 -2.00 0.28; Zn -0.89 -0.21 -2.23; Sn 1.77 1.33 -1.18; O 0.31 -1.77 -1.80; O -1.84 1.05 1.46; O 1.62 1.83 0.89; O -1.94 -2.21 0.31; O -2.74 0.28 -1.18; In -2.11 2.15 -0.34; O 1.02 0.68 -3.01; In -3.24 -0.63 0.77; O 0.06 -2.43 2.40; O 2.20 -2.55 0.74", "imaginary_wavenumber_cm⁻¹": 1271}, "end": {"hydrogen_is": "a hydroxyl", "hydrogen": [{"nearest_O_Å": 0.978, "next_O_Å": 2.19, "between_those_O_Å": 2.86, "nearest_O's_metals": "Sn at 2.10 Å (5 O), Zn at 2.15 Å (5 O), In at 2.25 Å (6 O)", "Bader_charge_e": 0.52}], "trapped_electrons": {"of_the_highest_filled_level": "Sn with 5 O has 18% (and gains 0.74 e), Zn with 3 O has 14% (and gains 0.35 e)", "closest_of_those_metals": "Sn–Zn at 2.75 Å, against 3.52 in the perfect film"}}, "end_over_the_start_eV": {"r²SCAN": 0.61, "HSE06": 0.44, "DD-PBE0": 0.44, "HISS": 0.45, "HSE06, relaxed": 0.44}, "barrier_eV": {"r²SCAN": 1.13, "HSE06": 1.06, "DD-PBE0": 1.07, "HISS": 1.15, "HSE06, relaxed": 1.06}, "barrier's_range_across_methods": {"eV": 0.1, "percent_of_their_mean": 9}, "zero-point_change_eV": -0.03, "rates": {"100 °C": {"prefactor_THz": 130.0, "log10_of_the_rate_per_second": {"r²SCAN": -1.1, "HSE06": -0.2, "DD-PBE0": -0.4, "HISS": -1.5, "HSE06, relaxed": -0.2}, "range_in_decades": 1.3, "H's_rate_over_D's": 3.7}, "250 °C": {"prefactor_THz": 51.0, "log10_of_the_rate_per_second": {"r²SCAN": 2.8, "HSE06": 3.5, "DD-PBE0": 3.4, "HISS": 2.6, "HSE06, relaxed": 3.5}, "range_in_decades": 0.9, "H's_rate_over_D's": 2.1}, "400 °C": {"prefactor_THz": 38.0, "log10_of_the_rate_per_second": {"r²SCAN": 5.1, "HSE06": 5.6, "DD-PBE0": 5.5, "HISS": 4.9, "HSE06, relaxed": 5.6}, "range_in_decades": 0.7, "H's_rate_over_D's": 1.8}}}, {"hop": "H moves among the metals", "saddles_on_the_way": 3, "H_moves_Å": [3.45], "film's_change": {"furthest_move": "O by 1.81 Å", "move_over_0.5_Å": "2 O and 1 Sn", "bonds_broken": "3 In–O, 1 Sn–O and 2 Zn–O", "bonds_made": "1 In–O, 1 Ga–O and 1 Sn–O"}, "saddle": {"its_unstable_mode_moves_most": "H", "hydrogen": [{"nearest_O_Å": 2.192, "its_metals": "Sn at 1.86 Å (4 O), Zn at 1.91 Å (4 O)", "Bader_charge_e": -0.41}], "atoms_within_3.5_Å_of_the_moving_H_xyz": "H 0.00 0.00 0.00; Sn -0.14 1.84 -0.15; Zn 1.52 -0.48 1.05; O -1.88 -1.03 -0.45; O 1.72 1.48 0.57; O 0.14 -1.69 1.98; O -1.29 1.47 -1.83; Zn -0.01 0.26 -2.73; O -1.91 1.87 0.85; Sn -1.86 -1.52 1.50; O 2.70 -1.43 -0.29; Zn -2.94 0.63 -0.81; O 1.73 1.16 -2.45; Zn 1.47 -2.94 -0.73", "imaginary_wavenumber_cm⁻¹": 154}, "end": {"hydrogen_is": "H on metal", "hydrogen": [{"nearest_O_Å": 2.232, "its_metals": "Zn at 1.58 Å (3 O), Sn at 1.94 Å (4 O)", "Bader_charge_e": -0.39}]}, "end_over_the_start_eV": {"r²SCAN": 0.31, "HSE06": 0.25, "DD-PBE0": 0.24, "HISS": 0.16, "HSE06, relaxed": 0.26}, "barrier_eV": {"r²SCAN": 1.53, "HSE06": 1.51, "DD-PBE0": 1.52, "HISS": 1.63, "HSE06, relaxed": 1.51}, "barrier's_range_across_methods": {"eV": 0.12, "percent_of_their_mean": 8}, "zero-point_change_eV": -0.02, "rates": {"100 °C": {"prefactor_THz": 12.0, "log10_of_the_rate_per_second": {"r²SCAN": -7.6, "HSE06": -7.3, "DD-PBE0": -7.4, "HISS": -8.9, "HSE06, relaxed": -7.4}, "range_in_decades": 1.6, "H's_rate_over_D's": 1.3}, "250 °C": {"prefactor_THz": 11.0, "log10_of_the_rate_per_second": {"r²SCAN": -1.7, "HSE06": -1.5, "DD-PBE0": -1.6, "HISS": -2.7, "HSE06, relaxed": -1.6}, "range_in_decades": 1.1, "H's_rate_over_D's": 1.2}, "400 °C": {"prefactor_THz": 10.0, "log10_of_the_rate_per_second": {"r²SCAN": 1.6, "HSE06": 1.7, "DD-PBE0": 1.6, "HISS": 0.8, "HSE06, relaxed": 1.7}, "range_in_decades": 0.9, "H's_rate_over_D's": 1.2}}}]}], "note_on_the_runs": "A run of rough relaxations has up to four, with the time of all and the steps of the longest.", "run_times": ["rough r²SCAN relaxations of a search, in our DFT code, 9 runs (145 atoms): 351 to 1,335 s each on 4 vCPUs (AMD EPYC, Intel Xeon).", "rough r²SCAN bands, with their saddles and descents, in our DFT code, 25 runs (145 atoms): 163 to 7,500 s each on 4 vCPUs (AMD EPYC, Intel Xeon).", "r²SCAN saddle search and single point, in our DFT code, 4 runs (145 atoms): 231 to 346 s each on 8 vCPUs (AMD EPYC, Intel Xeon).", "single points in HSE06, DD-PBE0, HISS, with the search for lower states, in our DFT code, 6 runs (145 atoms): 37 to 70 s each on one H100.", "HSE06 saddle search and single point, in our DFT code, 3 runs (145 atoms): 32 to 37 s each on one H100.", "r²SCAN relaxation and single point, in our DFT code, 3 runs (145 atoms): 145 to 479 s each on 8 vCPUs (AMD EPYC, Intel Xeon).", "HSE06 relaxation and single point, in our DFT code, 3 runs (145 atoms): 24 to 30 s each on one H100.", "the whole cell's rough r²SCAN force constants, by finite differences, in our DFT code, 4 runs (145 atoms): 136 to 157 s each on one H100."]}